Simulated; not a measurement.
{"film": "amorphous In–Ga–Zn oxide (In:Ga:Zn = 3:1:2)", "defect": "one added O", "series": "Added O atoms in amorphous In–Ga–Zn oxide (In:Ga:Zn = 3:1:2), from site to site", "method": "Plane-wave PAW DFT in our DFT code, at the one k-point (¼, ¼, ¼) and at the film's own fixed lattice. r²SCAN found the structures, with the middle of a smooth cutoff at 330 eV in the searches and then at 540 eV. HSE06, DD-PBE0 and HISS are single points at those structures, at 510 eV. DD-PBE0 has 1/ε∞ = 0.26 of exact exchange, by the film's calculated ε∞, and HISS is a double range-separated hybrid. An even number of electrons was relaxed without spin, and then tested for a lower magnetic state in r²SCAN, but in the hybrids only at a peroxide's saddles with a narrow gap. \"HSE06, relaxed\" is no single point, but has each structure converged again in HSE06. At each charge DFT relaxed starting structures about the site. Where a first round of those gave a form of the wanted sort, with an even number of electrons, a learned potential proposed more. The lowest form of that sort was taken, which needn't be the lowest in the cell. Where hops were searched, it then settled, step by step, into any lower minimum that it reaches with its charge kept, either over less than 0.2 eV or, if that minimum is no hop away, by a way no higher than its lowest hop. The film wasn't annealed about it. At −2 the added O is an oxide ion like the rest, and is taken to be the one that is left over when all O are matched to the perfect film's sites by the least movement. At 0 two O are bonded, as a peroxide. The first starts lay within about 3.5 Å of the chosen O, and were followed wherever they relaxed to. The charge −1, which has one hole within 4.2 Å of the added O, was searched from their forms. A single hole counts as trapped if two atoms have at least 0.45 of its spin in r²SCAN, by Hirshfeld's moments. r²SCAN tends to spread a hole, and to distort the film too little about it. It may find none where a hybrid would, and the hybrids' single points may bind one too weakly. That, or a missed form, would make the correlation energy U too low. So a hole was also relaxed in HSE06 directly, with the metals pushed back from one O near the defect, and the spin set there. It began from r²SCAN's lowest minimum, or from the form with no hole, and r²SCAN's starts may include its result. In \"HSE06, relaxed\", levels and comparisons between sites take the lower of the two forms, unless that hole went over 4.2 Å away. Where it's over 0.1 eV the lower, those comparisons leave out the other methods' values that involve this charge, as a film's means always do. They leave out those values in every method where HSE06's hole didn't stay at the defect, and r²SCAN's lies over 0.2 eV above one that spread or went elsewhere. A hop moves the defect by over 1.5 Å, or changes which anions are bonded to each other. It keeps its charge all the way, and in r²SCAN has a barrier back of at least 0.15 eV. Ways on which the charge leaves for a band weren't aimed at, and don't count. An oxide ion often moves by pushing on the next, so any O within 3 Å of it may make that move. But where the spare's own place moves no more than 1.5 Å, it's called a rearrangement, and isn't ranked among the ion's hops. A peroxide's paths were searched without spin, so a lower one on which its two holes part would be missed. A hop's barrier is r²SCAN's highest saddle over the start, with no zero-point energy or correction for images. Where it has several, those within 0.1 eV of that one were tested too, and some lower ones, as where its prefactor is large. So was every saddle at which a peroxide's bond is over 1.6 Å long, or shared with a third O, as the hybrids raise those. Its rate adds the waiting time over any of them that lengthens the wait by a quarter or more in some method. An untested one may still be the slowest. A rate is along that one way, and counts no time in any minimum but the start. A hop's end may fall further. A single hop may be undone, so these aren't the activation energies of diffusion. Climbing-image nudged elastic bands (NEBs) ran towards the likeliest neighbouring minima. A saddle was sought at each hump, and any that converged was relaxed down both sides, until saddles, or NEBs with no hump, joined the two ends, or a few rounds had run. The lowest hops found are given, with each sort of end in turn. Rates are from harmonic transition-state theory with quantum modes and no thermal expansion, times Skodje and Truhlar's tunnelling factor for a parabolic barrier. A prefactor is one saddle's rate divided by exp(−barrier/kT), so it includes the zero-point energy, which the barrier leaves out. Every method's rate has r²SCAN's prefactor, in which any other mode within 15 cm⁻¹ of zero counts as 15. The modes are the whole cell's, at the lower cutoff. Structures and charges are r²SCAN's. A way that was still unjoined after a few rounds of NEBs was dropped, unless those put it under every joined hop, in which case more were run. In, Ga and Zn count as bonded to O, F or N within 2.65, 2.35 and 2.5 Å, and to Cl within 0.35 more. Two anions are bonded within 2.1 Å, or 2.3 with Cl. A metal's count of O leaves out an added O₂. Its bond to O is broken or made if it passes that length by 0.15 Å on both sides.", "film's_making": "The film is modelled by 7 cubic, periodic and stoichiometric cells of 168 atoms, with no surface and no hydrogen of their own. A learned potential cooled each from a melt, at 10 K/ps from 1,900 to 700 K, at no pressure. 1 more of this film's cells was dropped for beginning to crystallise. r²SCAN relaxed the cells to zero pressure, though a cube keeps a shear stress of about 1 GPa, and aged them: it put a vacancy (neutral, and +2) or a proton at each O, or a hydride beside each metal atom, relaxed, undid that and relaxed again, and kept any form that was over 0.04 eV lower with no O–O or metal–metal bond. A wider search can still find lower ones. A sputtered or ALD film isn't made so, and its structure may differ.", "known_errors": "At 14 sites of seven such defects in two compositions, r²SCAN's search was repeated with about twice the starts and paths. Two, of F and Cl in an O's place, found lower starts and hadn't ended. Of the others' 14 lowest barriers, eight stayed within 0.05 eV, and six fell, by 3 to 23%, so a lower hop is often missed. Converged again in cells four times as large, in r²SCAN at the lower cutoff, 13 barriers moved by 0.06 eV (root mean square; 4% of their mean), and one of them by about 20%. Another, which moves 26 atoms, didn't converge there. At the same structures, 94 r²SCAN barriers, none of them O₂'s, differed in VASP by 0.05 eV (root mean square; 4% of their mean), and the oxide ion's by 9%. Against the RPA at the same structures, 131 barriers of F, Cl, N₂ and the oxide ion differed by 8% in r²SCAN, 4% in HSE06, 5% in DD-PBE0 and 14% in HISS (root mean squares, over their mean of 1.3 eV). But 31 of a peroxide were on average 5% under the RPA's in r²SCAN, and 28% over it in HSE06, 33% in DD-PBE0 and 55% in HISS. These defects' prefactors weren't tested, and nor was the harmonic approximation.", "lab_check": "We know of no measured barrier or rate that is surely this defect's, so these values are unchecked.", "cell": {"atoms": "In36 Ga12 Zn24 O96", "side_Å": 12.89, "film's_density_g/cm³": 6.19}, "site": "cell 7, site 103, an O that was chosen at random, apart from its cell's others", "charges": [{"charge": "−2", "start": {"it_is": "an oxide ion", "its_anions": [{"atom": "O", "its_metals_(and_how_many_O_each_has)": "Zn at 1.95 Å (4 O), Zn at 2.16 Å (5 O), In at 2.18 Å (6 O), In at 2.30 Å (7 O)", "Bader_charge_e": -1.29}]}, "other_charges'_lowest_forms,_with_electrons_at_the_conduction_edge": {"0": {"away_Å": 2.8, "over_this_start,_with_that_move_but_no_barrier_eV": {"r²SCAN": 1.36, "HSE06": 1.49, "DD-PBE0": 2.16, "HISS": 2.12, "HSE06, relaxed": 1.58}}, "−1": {"away_Å": 0.2, "over_this_start,_with_that_move_but_no_barrier_eV": {"r²SCAN": 0.5, "HSE06": 0.83, "DD-PBE0": 1.17, "HISS": 1.21, "HSE06, relaxed": 0.86}}}, "search": "22 relaxations at neighbouring places, 14 NEBs and 16 saddles, some of which may be the same", "hops": [{"hop": "the spare oxide ion moves on", "the_spare's_place_moves,_whichever_O_takes_it,_by_Å": 3.57, "saddles_on_the_way": 1, "film's_change": {"furthest_move": "O by 1.87 Å", "move_over_0.5_Å": "3 O and 1 Zn", "bonds_broken": "2 In–O and 2 Zn–O", "bonds_made": "1 In–O and 2 Zn–O"}, "saddle": {"its_unstable_mode_moves_most": "O", "moving_O's_metals": "In at 2.03 Å (5 O), In at 2.05 Å (6 O), Zn at 2.11 Å (5 O)", "atoms_within_3.5_Å_of_the_moving_O_xyz": "O 0.00 0.00 0.00; In -0.09 1.21 1.62; In -0.47 -1.98 -0.19; Zn 1.40 0.35 -1.54; Zn 2.31 -0.60 0.86; O 0.64 -1.32 -2.29; O 1.56 -2.31 0.17; O 1.97 1.13 1.73; O 1.47 2.22 -1.03; O -0.96 2.70 0.16; Zn -1.53 2.04 -1.60; O -2.11 -1.59 -1.61; Ga -1.02 -0.86 -2.95; O -1.01 0.00 3.12; O -0.83 0.98 -3.08", "imaginary_wavenumber_cm⁻¹": 71}, "end": {"it_is": "an oxide ion", "its_anions": [{"atom": "O", "its_metals_(and_how_many_O_each_has)": "Zn at 2.00 Å (4 O), In at 2.03 Å (5 O), In at 2.05 Å (6 O)", "Bader_charge_e": -1.28}]}, "end_over_the_start_eV": {"r²SCAN": 0.02, "HSE06": -0.14, "DD-PBE0": -0.16, "HISS": -0.39, "HSE06, relaxed": -0.12}, "barrier_eV": {"r²SCAN": 0.22, "HSE06": 0.16, "DD-PBE0": 0.15, "HISS": 0.05, "HSE06, relaxed": 0.18}, "barrier's_range_across_methods": {"eV": 0.18, "percent_of_their_mean": 117}, "zero-point_change_eV": 0.02, "rates": {"100 °C": {"prefactor_THz": 2.6, "log10_of_the_rate_per_second": {"r²SCAN": 9.4, "HSE06": 10.3, "DD-PBE0": 10.4, "HSE06, relaxed": 10.0}, "range_in_decades": 1.0}, "250 °C": {"prefactor_THz": 3.0, "log10_of_the_rate_per_second": {"r²SCAN": 10.3, "HSE06": 10.9, "DD-PBE0": 11.0, "HSE06, relaxed": 10.7}, "range_in_decades": 0.7}, "400 °C": {"prefactor_THz": 3.2, "log10_of_the_rate_per_second": {"r²SCAN": 10.8, "HSE06": 11.3, "DD-PBE0": 11.4, "HSE06, relaxed": 11.1}, "range_in_decades": 0.6}}, "notes": ["No rate is given where the highest saddle counted, with its zero-point energy, is under 2kT, or where it would pass kT/h, as the theory then fails."]}, {"hop": "the spare oxide ion moves on", "the_spare's_place_moves,_whichever_O_takes_it,_by_Å": 7.57, "saddles_on_the_way": 3, "film's_change": {"furthest_move": "O by 2.36 Å", "move_over_0.5_Å": "4 O", "bonds_broken": "4 In–O, 1 Ga–O and 3 Zn–O", "bonds_made": "1 In–O, 2 Ga–O and 2 Zn–O"}, "saddle": {"its_unstable_mode_moves_most": "O", "moving_O's_metals": "Ga at 1.89 Å (5 O), Zn at 2.13 Å (5 O), Zn at 2.32 Å (5 O)", "atoms_within_3.5_Å_of_the_moving_O_xyz": "O 0.00 0.00 0.00; Ga -0.46 1.45 -1.12; Zn 1.59 -1.13 0.84; Zn -0.71 0.04 2.21; Ga 0.32 -1.12 -2.06; O 1.86 -1.63 -1.13; O -1.22 -0.06 -2.44; O 0.23 2.82 0.06; O 1.29 -0.37 2.68; O -2.05 1.66 1.82; O -3.15 -0.69 -0.13; O -1.47 -1.84 2.27; Ga -2.47 -2.13 0.77; O -2.15 2.22 -1.30; O 0.54 2.05 -2.66; Ga -0.66 2.92 1.68", "imaginary_wavenumber_cm⁻¹": 148}, "end": {"it_is": "an oxide ion", "its_anions": [{"atom": "O", "its_metals_(and_how_many_O_each_has)": "Zn at 1.86 Å (4 O), Ga at 1.94 Å (5 O), Zn at 2.17 Å (5 O), In at 2.25 Å (6 O)", "Bader_charge_e": -1.31}]}, "end_over_the_start_eV": {"r²SCAN": 0.19, "HSE06": 0.12, "DD-PBE0": 0.12, "HISS": 0.1, "HSE06, relaxed": 0.13}, "barrier_eV": {"r²SCAN": 0.4, "HSE06": 0.35, "DD-PBE0": 0.36, "HISS": 0.39, "HSE06, relaxed": 0.37}, "barrier's_range_across_methods": {"eV": 0.05, "percent_of_their_mean": 12}, "zero-point_change_eV": -0.03, "rates": {"100 °C": {"prefactor_THz": 7.4, "log10_of_the_rate_per_second": {"r²SCAN": 7.5, "HSE06": 8.1, "DD-PBE0": 8.1, "HISS": 7.5, "HSE06, relaxed": 7.9}, "range_in_decades": 0.6}, "250 °C": {"prefactor_THz": 6.5, "log10_of_the_rate_per_second": {"r²SCAN": 9.0, "HSE06": 9.4, "DD-PBE0": 9.4, "HISS": 9.0, "HSE06, relaxed": 9.3}, "range_in_decades": 0.4}, "400 °C": {"prefactor_THz": 6.1, "log10_of_the_rate_per_second": {"r²SCAN": 9.8, "HSE06": 10.2, "DD-PBE0": 10.1, "HISS": 9.8, "HSE06, relaxed": 10.0}, "range_in_decades": 0.3}}}], "barriers_of_the_other_hops_that_were_found,_in_r²SCAN_at_the_lower_cutoff_eV": [0.43, 0.93, 1.96]}, {"charge": "0", "start": {"it_is": "a peroxide ion", "bonds": ["O–O at 1.502 Å"], "its_anions": [{"atom": "O", "its_metals_(and_how_many_O_each_has)": "In at 2.12 Å (5 O), In at 2.20 Å (6 O)", "Bader_charge_e": -0.69}, {"atom": "O", "its_metals_(and_how_many_O_each_has)": "Zn at 2.03 Å (5 O), In at 2.19 Å (6 O), In at 2.27 Å (6 O)", "Bader_charge_e": -0.72}]}, "other_charges'_lowest_forms,_with_electrons_at_the_conduction_edge": {"−1": {"away_Å": 3.0, "over_this_start,_with_that_move_but_no_barrier_eV": {"r²SCAN": -0.87, "HSE06": -0.66, "DD-PBE0": -0.99, "HISS": -0.91, "HSE06, relaxed": -0.71}}, "−2": {"away_Å": 2.8, "over_this_start,_with_that_move_but_no_barrier_eV": {"r²SCAN": -1.36, "HSE06": -1.49, "DD-PBE0": -2.16, "HISS": -2.12, "HSE06, relaxed": -1.58}}}, "search": "36 relaxations at neighbouring places, 12 NEBs and 13 saddles, some of which may be the same", "hops": [{"hop": "the O–O bond passes to another pair of O", "saddles_on_the_way": 2, "film's_change": {"furthest_move": "O by 2.31 Å", "move_over_0.5_Å": "2 O", "bonds_broken": "1 In–O and 1 Zn–O", "bonds_made": "1 In–O and 2 Zn–O"}, "saddle": {"its_unstable_mode_moves_most": "O", "bonds": ["O–O at 2.006 Å"], "its_anions": [{"atom": "O", "its_metals_(and_how_many_O_each_has)": "Zn at 2.00 Å (5 O), In at 2.11 Å (6 O), In at 2.31 Å (7 O), In at 2.55 Å (5 O)", "Bader_charge_e": -0.98, "spin": 0.3}, {"atom": "O", "its_metals_(and_how_many_O_each_has)": "Zn at 2.04 Å (4 O), In at 2.17 Å (7 O), In at 2.39 Å (6 O)", "Bader_charge_e": -0.77, "spin": 0.06}], "moving_O's_metals": "Zn at 2.04 Å (4 O), In at 2.17 Å (7 O), In at 2.39 Å (6 O)", "atoms_within_3.5_Å_of_the_moving_O_xyz": "O 0.00 0.00 0.00; O -1.76 -0.49 -0.81; Zn 0.62 0.06 1.95; O 1.95 -0.11 -0.88; In 0.04 0.01 -2.17; In -1.94 1.39 0.12; O -0.70 -2.45 1.17; O -0.78 2.03 -1.80; Zn -1.49 -2.46 -0.56; O -0.88 2.77 1.08; O 2.04 -1.23 2.00; Zn 2.76 -1.51 0.26; O 0.43 -2.23 -2.40; O -0.80 -0.12 3.28; Ga 3.02 1.40 -0.69; Zn 1.07 3.02 1.27; O 1.59 1.69 2.59", "imaginary_wavenumber_cm⁻¹": 326}, "end": {"it_is": "a peroxide ion", "bonds": ["O–O at 1.497 Å"], "its_anions": [{"atom": "O", "its_metals_(and_how_many_O_each_has)": "Ga at 1.94 Å (4 O), Zn at 2.02 Å (4 O)", "Bader_charge_e": -0.74}, {"atom": "O", "its_metals_(and_how_many_O_each_has)": "Zn at 2.11 Å (4 O), In at 2.22 Å (6 O)", "Bader_charge_e": -0.69}]}, "end_over_the_start_eV": {"r²SCAN": -0.37, "HSE06": -0.37, "DD-PBE0": -0.37, "HISS": -0.34, "HSE06, relaxed": -0.38}, "barrier_eV": {"r²SCAN": 0.99, "HSE06": 1.47, "DD-PBE0": 1.49, "HISS": 1.76, "HSE06, relaxed": 1.4}, "barrier's_range_across_methods": {"eV": 0.77, "percent_of_their_mean": 54}, "zero-point_change_eV": -0.1, "rates": {"100 °C": {"prefactor_THz": 1200.0, "log10_of_the_rate_per_second": {"r²SCAN": 1.8, "HSE06": -4.8, "DD-PBE0": -5.1, "HISS": -8.7, "HSE06, relaxed": -3.9}, "range_in_decades": 10.5}, "250 °C": {"prefactor_THz": 800.0, "log10_of_the_rate_per_second": {"r²SCAN": 5.4, "HSE06": 0.7, "DD-PBE0": 0.5, "HISS": -2.1, "HSE06, relaxed": 1.4}, "range_in_decades": 7.5}, "400 °C": {"prefactor_THz": 670.0, "log10_of_the_rate_per_second": {"r²SCAN": 7.4, "HSE06": 3.8, "DD-PBE0": 3.6, "HISS": 1.7, "HSE06, relaxed": 4.3}, "range_in_decades": 5.8}}, "notes": ["At the saddle, in r²SCAN, HSE06, DD-PBE0, HISS and relaxed HSE06, it's at least partly spin-polarised, though the structure was found without spin."]}], "barriers_of_the_other_hops_that_were_found,_in_r²SCAN_at_the_lower_cutoff_eV": [1.08, 1.15, 1.28, 1.33, 1.62, 1.73, 1.96], "notes": ["r²SCAN's search also met a minimum 0.37 eV under the start, with the defect 3.5 Å away and 2 of the atoms moved by over 0.5 Å.", "In r²SCAN, HSE06, DD-PBE0, HISS and relaxed HSE06, another charge's lowest form lies under the top of every hop that was found, so it may sooner change its charge in a film that has free electrons. Doing so in place may take more."]}], "note_on_the_runs": "A run of rough relaxations has up to four, with the time of all and the steps of the longest.", "run_times": ["rough r²SCAN relaxations of a search, in our DFT code, 15 runs (169 atoms): 375 to 1,841 s each on 4 vCPUs (AMD EPYC, Intel Xeon).", "rough r²SCAN bands, with their saddles and descents, in our DFT code, 26 runs (169 atoms): 372 to 7,012 s each on 4 vCPUs (AMD EPYC, Intel Xeon).", "r²SCAN saddle search and single point, in our DFT code, 3 runs (169 atoms): 435 to 1,147 s each on 8 vCPUs (Intel Xeon).", "single points in HSE06, DD-PBE0, HISS, with the search for lower states, in our DFT code, 6 runs (169 atoms): 39 to 139 s each on one H100.", "HSE06 saddle search and single point, in our DFT code, 3 runs (169 atoms): 31 to 142 s each on one H100.", "r²SCAN relaxation and single point, in our DFT code, 3 runs (169 atoms): 262 to 466 s each on 8 vCPUs (AMD EPYC, Intel Xeon).", "HSE06 relaxation and single point, in our DFT code, 3 runs (169 atoms): 24 s each on one H100.", "the whole cell's rough r²SCAN force constants, by finite differences, in our DFT code, 4 runs (169 atoms): 188 to 252 s each on one H100.", "the whole cell's rough r²SCAN force constants, by finite differences, in our DFT code (169 atoms): 26,313 s on 4 vCPUs (Intel Xeon)."]}